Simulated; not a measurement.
{"material": "amorphous Si₅₁Ta₃₂Al₁₇ oxide", "family": "silicate, aluminate and oxynitride glasses", "design": {"Al": 17, "Mg": 0, "Sr": 0, "La": 0, "Y": 0, "Sc": 0, "Ta": 32, "Ti": 0, "nitrogen": 0}, "nominal_atomic_percent": {"Si": 16.59, "Ta": 10.41, "Al": 5.53, "O": 67.48}, "method": "One small cell of this glass, which a learned potential quenched from the melt. r²SCAN in the DFT code relaxed the atoms without spin, in a cell whose volume the potential had set, and HSE06 was run on the result. A gap lies between a cell's highest filled and lowest empty levels at Γ, so tail and defect states count. The formation energy is from the elements' crystals and O₂ and N₂ molecules, with no correction. The quench is many orders of magnitude faster than any real melt's, and the glass has no hydrogen or pores, so a deposited film may be denser or lighter. This composition may crystallise or unmix when it is really melted.", "check_against_measurements": "None of these values has been checked against measurements.", "atoms_in_the_cell": {"Al": 4, "O": 52, "Si": 13, "Ta": 8}, "shows_crystalline_order": false, "formation_energy_ev_per_atom": -2.95, "r2scan_gap_ev": 3.581, "hse06_gap_ev": 4.74, "relaxation": {"converged": true, "steps": 8, "energy_change_ev": -0.262, "largest_force_left_ev_per_angstrom": 0.035}, "structure_from_the_learned_potential": {"cubic_cell_side_angstrom": 10.634, "positions_angstrom": {"Al": [[4.057, 6.333, 2.832], [7.571, 8.144, 1.433], [0.574, 1.156, 10.078], [7.323, 8.766, 4.433]], "O": [[2.737, 5.574, 3.638], [5.99, 4.413, 0.105], [6.524, 8.292, 5.89], [9.069, 7.169, 1.039], [6.866, 6.858, 0.148], [7.303, 1.471, 8.265], [9.389, 0.812, 6.002], [8.403, 9.621, 1.796], [0.621, 2.772, 0.186], [4.221, 6.286, 1.046], [5.514, 5.594, 3.331], [0.789, 7.703, 10.186], [7.667, 5.337, 7.328], [5.62, 10.523, 7.05], [3.291, 0.046, 3.837], [10.192, 1.338, 8.606], [4.949, 2.455, 7.601], [1.877, 7.652, 5.001], [0.902, 10.165, 5.306], [4.937, 0.677, 9.48], [3.999, 0.204, 1.228], [9.846, 3.915, 7.765], [1.25, 2.513, 5.698], [8.056, 3.089, 6.07], [4.007, 8.417, 6.696], [5.931, 8.392, 8.536], [7.359, 7.45, 3.146], [7.793, 5.284, 4.626], [3.396, 3.987, 10.58], [3.695, 9.041, 10.01], [3.971, 2.321, 5.219], [1.399, 5.574, 8.587], [8.444, 4.832, 9.87], [2.845, 0.108, 6.711], [3.924, 8.082, 2.986], [3.211, 4.324, 6.677], [2.217, 0.613, 9.877], [6.166, 9.903, 3.673], [10.059, 0.4, 3.337], [0.807, 5.372, 5.585], [5.714, 4.296, 5.903], [4.552, 6.138, 9.307], [5.834, 8.806, 1.082], [8.972, 9.156, 4.815], [7.731, 5.098, 1.936], [9.733, 6.585, 8.355], [1.665, 3.083, 8.461], [1.198, 8.113, 7.685], [0.336, 6.455, 3.173], [0.935, 5.449, 0.71], [10.302, 0.354, 0.631], [0.398, 8.943, 2.048]], "Si": [[9.947, 10.418, 4.842], [5.563, 8.889, 7.002], [4.539, 5.105, 10.577], [0.618, 7.022, 8.754], [7.082, 5.807, 3.276], [8.918, 5.178, 8.338], [1.444, 6.218, 4.318], [5.69, 1.114, 8.115], [9.912, 10.17, 1.919], [7.301, 4.508, 5.962], [4.496, 3.377, 6.358], [3.641, 0.049, 10.272], [7.355, 5.289, 0.359]], "Ta": [[1.358, 4.038, 6.862], [1.572, 4.146, 10.117], [2.209, 8.882, 6.345], [0.196, 7.158, 1.367], [4.623, 9.741, 2.669], [2.518, 1.103, 5.204], [5.12, 7.811, 10.121], [8.931, 1.962, 7.407]]}}, "structure_relaxed_by_dft": {"cubic_cell_side_angstrom": 10.634, "positions_angstrom": {"Al": [[4.095, 6.306, 2.823], [7.571, 8.145, 1.449], [0.557, 1.218, 10.124], [7.31, 8.74, 4.427]], "O": [[2.756, 5.571, 3.624], [6.028, 4.428, 0.095], [6.469, 8.255, 5.871], [9.101, 7.175, 1.075], [6.896, 6.881, 0.149], [7.306, 1.383, 8.298], [9.359, 0.799, 6.01], [8.41, 9.605, 1.861], [0.706, 2.816, 0.273], [4.249, 6.305, 1.033], [5.545, 5.526, 3.277], [0.692, 7.741, 10.133], [7.63, 5.358, 7.294], [5.631, 10.518, 7.002], [3.282, 0.006, 3.854], [10.145, 1.373, 8.674], [5.017, 2.463, 7.569], [1.914, 7.664, 4.951], [0.877, 10.163, 5.363], [4.88, 0.658, 9.423], [4.024, 0.212, 1.221], [9.813, 3.914, 7.724], [1.244, 2.503, 5.765], [7.913, 3.046, 6.156], [3.969, 8.437, 6.734], [5.931, 8.422, 8.527], [7.352, 7.413, 3.15], [7.799, 5.219, 4.607], [3.464, 3.967, 10.589], [3.706, 9.021, 10.045], [3.942, 2.315, 5.22], [1.362, 5.567, 8.594], [8.455, 4.872, 9.827], [2.861, 0.132, 6.683], [3.968, 8.062, 2.993], [3.193, 4.283, 6.684], [2.18, 0.575, 9.906], [6.166, 9.896, 3.655], [10.08, 0.394, 3.376], [0.872, 5.38, 5.59], [5.653, 4.354, 5.852], [4.597, 6.145, 9.302], [5.828, 8.805, 1.112], [8.948, 9.145, 4.844], [7.776, 5.091, 1.904], [9.704, 6.6, 8.281], [1.674, 3.108, 8.513], [1.179, 8.095, 7.638], [0.348, 6.494, 3.168], [1.09, 5.53, 0.711], [10.242, 0.432, 0.668], [0.404, 8.984, 2.0]], "Si": [[9.928, 10.395, 4.864], [5.544, 8.889, 6.989], [4.58, 5.119, 10.578], [0.578, 7.015, 8.726], [7.108, 5.76, 3.249], [8.898, 5.196, 8.279], [1.45, 6.2, 4.301], [5.69, 1.085, 8.095], [9.904, 10.205, 1.938], [7.259, 4.497, 5.954], [4.495, 3.375, 6.344], [3.621, 0.044, 10.284], [7.384, 5.304, 0.339]], "Ta": [[1.34, 4.021, 6.908], [1.633, 4.176, 10.177], [2.179, 8.863, 6.308], [0.222, 7.214, 1.362], [4.626, 9.727, 2.666], [2.514, 1.094, 5.191], [5.145, 7.819, 10.122], [8.905, 1.928, 7.421]]}}, "run_times": ["a learned potential's quench at 7 K/ps in LAMMPS, 4 melts to a run, 4 runs (400 to 403 atoms): 3,708 to 4,207 s each on 4 vCPUs (AMD EPYC).", "a learned potential's quench of 6 small cells in LAMMPS (77 atoms): 247 s on 4 vCPUs (AMD EPYC).", "r²SCAN relaxation, 6 runs (77 to 83 atoms): 45 to 110 s each on 16 vCPUs (Intel Xeon).", "r²SCAN single point, 6 runs (77 to 83 atoms): 6 to 15 s each on 16 vCPUs (Intel Xeon).", "HSE06 single point, 6 runs (77 to 83 atoms): 18 to 31 s each on 16 vCPUs (Intel Xeon)."]}